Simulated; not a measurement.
{"material": "I-42m V₃S(100) on F-43m GaN(110)", "family": "metals on semiconductors and insulators", "design": {"substrate": "GaN F-43m", "film": "V3S", "fit": 1}, "method": "One abrupt interface between two stoichiometric slabs in vacuum, at 0 K, with the film strained to the substrate. Indices are on the axes of each space group's standard setting. Each crystal was relaxed beforehand in r²SCAN+rVV10 in VASP. The learned potential PET-MAD ranked its faces and endings, and with D3 chose the arrangement, and but for magnetic metals and some other magnets set the film's thinning and inner displacements and each slab's far face, which DFT holds as they are. r²SCAN+rVV10 in our DFT code (PAW, 480 eV, dipole correction) relaxed up to 6 Å on each side of the interface, and the same atoms of each slab alone, for up to three pairs of endings. The values are those of the pair with the highest work of separation less the cost of its two cuts, which is the potential's less what the bare slabs gain in DFT. Band edges are those of the unstrained bulk crystals in HSE06, plus any spin–orbit shift from r²SCAN in VASP, lined up by the atoms' potentials in each slab's middle, and followed to the interface along any field there.", "check_against_measurements": {"summary": "The barriers were compared with published measurements on 249 pairs, whatever face was measured and with a pair's two barriers related by its measured gap, and were 0.45 eV off for electrons and 0.53 for holes (root mean square), with the largest misses on wide gaps. Their differences between two substrates under one metal beat predicting none, though for electrons only narrowly without the gaps of over 5 eV, but those between two metals on one substrate didn't: they were 0.44 eV off against 0.38, though 70% of those measured at 0.2 eV or more had the right sign. The works were compared with those of 62 pairs, mostly from liquid drops on ceramics or glass and then raised by 28% (the median by which the solid metals' calculated surface energies exceed their liquids' measured surface tensions), and were 0.76 J/m² too high on average, most of all on nitrides, SiC and diamond, and their differences were worse than predicting none (1.04 against 0.54 J/m²). The dipole is unchecked. Where two metals' barriers were calculated to differ by 0.65 eV or more, the measured difference was typically a third of that, so a ranking of metals is the calculation's, and may not hold in real contacts. The 25 electron barriers that were calculated at 0.6 eV or less, with 1.5 eV or more for holes, were 0.5 eV too low on average. About a fifth of the library was added after this comparison: most of its magnets, ordered alloys and semimetals, every crystal of over 24 atoms, and those with Pr, Nd or a noble gas. Eleven electron barriers with those metals, seven of them Cr's, were then 0.77 eV off, or 0.43 without Cr on BN, which was 2.2 eV too low. Three more were stopped unfinished.", "properties": {"electron barrier": {"bar": "missed, with an error in a change of substrate of 0.63 eV, against a bar of 0.40 and 1.31 for predicting no change", "least_change_taken_as_resolved": "0.65 eV"}, "hole barrier": {"bar": "missed, with an error in a change of substrate of 0.80 eV, against a bar of 0.40 and 1.71 for predicting no change", "least_change_taken_as_resolved": "0.8 eV"}}, "failed": {"a barrier's change between two metals on one substrate": "an error of 0.44 eV, against a bar of 0.40 and 0.38 for predicting no change", "work of separation": "an error in a change of 1.04 J/m², against a bar of 0.45 and 0.54 for predicting no change"}}, "known_limit": "Against measurements of liquid metals on crystals with a gap, this method's works of separation did worse than predicting no change. They are those of ideal, clean faces, and can be many times the measured ones, above all on diamond, SiC and nitrides. Our DFT code often warns that a k-mesh, which is shifted off Γ, lacks the crystal's symmetry. For 107 bulk crystals with that warning, the HSE06 gaps were within 0.1 eV of VASP's. Its effect on the slabs is untested.", "warnings": ["Nothing tests how far the two crystals would react in time, or whether this interface could be grown. Other faces, endings or oxygen contents can give very different values."], "substrate": {"formula": "GaN", "space_group": "F-43m", "lattice_lengths_A": [4.497, 4.497, 4.497], "face": "(110)", "cells_in_the_ending": 1, "outer_planes_before_relaxing": "GaN, GaN at 1.6 Å", "on_the_relaxed_bare_face": "each element's outermost atom lies at a depth of 0.0 Å for N and 0.2 Å for Ga", "hse06_gap_eV": 3.0, "r2scan_rvv10_gap_without_spin_orbit_coupling_eV": 2.14, "spin_orbit_coupling_included": true, "bare_ionisation_energy_eV": 6.66, "bare_electron_affinity_eV": 3.66}, "film": {"formula": "V3S", "space_group": "I-42m", "lattice_lengths_A": [9.382, 9.382, 4.521], "face": "(100)", "cells_in_the_ending": 1, "outer_planes_before_relaxing": "V₂, V₂S₂ at 0.9 Å, V₂ at 1.7 Å, V at 2.2 Å", "on_the_relaxed_bare_face": "each element's outermost atom lies at a depth of 0.0 Å for V and 0.5 Å for S", "note": "The lattice lengths are the unstrained crystal's, and the bare levels the strained film's.", "bare_work_function_eV": 3.58}, "fit": "1 cell of V₃S(100) on 3 of GaN(110), with [001] along [001], in 42.9 Å² and 120 atoms; the film is strained by +1.7% and −0.5% in the plane and −0.6% along its normal", "values": {"electron_barrier_eV": 0.4, "hole_barrier_eV": 2.6, "work_of_separation_J_per_m2": 2.86, "shortest_distance_across_A": 2.03, "interface_dipole_eV": -0.48}, "standard_errors": {}, "definitions": {"electron_barrier_eV": "The substrate's conduction edge less the Fermi level.", "hole_barrier_eV": "The Fermi level less the substrate's valence edge.", "work_of_separation_J_per_m2": "The energy to part the interface into two relaxed slabs, with the film still strained.", "shortest_distance_across_A": "The shortest distance between an atom of the substrate and one of the film.", "interface_dipole_eV": "How far joining raises the film's levels against the substrate's, from where a common vacuum level puts them."}, "search": ["the learned potential PET-MAD, with D3's dispersion, relaxed 30 placings of 3 pairs of endings, and has a work of separation of 3.08 J/m² for this one", "GaN ends, before relaxing and in one cell of its face, in GaN, GaN at 1.6 Å", "V₃S ends, before relaxing and in one cell of its face, in V₂, V₂S₂ at 0.9 Å, V₂ at 1.7 Å, V at 2.2 Å"], "other_endings": ["in the same DFT with V₃S ending in V, V₂S at 0.6 Å, V₂S at 1.4 Å, V at 2.0 Å, which ranks 0.10 J/m² behind: electron barrier 0.79 eV, hole barrier 2.21 eV, dipole −0.67 eV and work of separation 2.68 J/m², with a bare work function of 3.78 eV for V₃S and V–N nearest across (its joined cell's furthest atom, of V, moved 0.67 Å)", "in the same DFT with V₃S ending in V₂S, V at 0.7 Å, V₂ at 1.1 Å, V₂S₂ at 2.0 Å, which ranks 0.13 J/m² behind: electron barrier 0.45 eV, hole barrier 2.55 eV, dipole −0.31 eV and work of separation 2.80 J/m², with a bare work function of 3.81 eV for V₃S and V–N nearest across (its joined cell's furthest atom, of S, moved 0.76 Å)"], "bonding": "shortest distance across 2.03 Å (V–N, the film's atom first); contacts within 1.17 times their covalent radii and 0.7 Å of both atoms' shortest: V–N 11.7 per nm² at 2.03–2.33 Å, V–Ga 14.0 per nm² at 2.38–3.21 Å", "structure": {"cell_A": [[0.0, 4.497, 0.0], [-9.539, 0.0, 0.0], [0.0, 0.0, 46.08]], "symbols": "Ga N Ga N Ga N Ga N Ga N Ga N Ga N Ga N Ga N Ga N Ga N Ga N Ga N Ga N Ga N Ga N Ga N Ga N Ga N Ga N Ga N Ga N Ga N Ga N Ga N Ga N Ga N Ga N Ga N Ga N Ga N Ga N Ga N Ga N Ga N Ga N V V V S S V V V V V V V S S V V V V V S S V V V V V V V S S V V V V V S S V V V V V V V S S V V", "substrate_atoms": 72, "positions_from_the_learned_potential_A": [[-4.77, 2.47, 7.31], [-3.18, 3.36, 7.08], [-6.36, 0.02, 8.64], [-4.77, 1.12, 8.68], [-4.77, 2.26, 10.29], [-6.36, 3.38, 10.26], [-6.36, 0.0, 11.86], [-4.77, 1.12, 11.86], [-4.77, 2.25, 13.45], [-6.36, 3.37, 13.45], [-3.18, 0.0, 15.04], [-4.77, 1.12, 15.04], [-4.77, 2.25, 16.63], [-3.18, 3.37, 16.63], [-6.36, 0.0, 18.22], [-4.77, 1.12, 18.22], [-4.76, 2.25, 19.79], [-6.35, 3.36, 19.79], [-6.36, 0.02, 21.31], [-4.76, 1.13, 21.4], [-4.74, 2.3, 22.96], [-6.37, 3.36, 22.89], [-6.32, 0.13, 24.27], [-4.78, 1.17, 24.5], [-1.59, 2.47, 7.31], [-9.54, 3.36, 7.08], [-3.18, 0.02, 8.64], [-1.59, 1.12, 8.68], [-1.59, 2.26, 10.29], [-3.18, 3.38, 10.26], [-3.18, 0.0, 11.86], [-1.59, 1.12, 11.86], [-1.59, 2.25, 13.45], [-3.18, 3.37, 13.45], [-0.0, 0.0, 15.04], [-1.59, 1.12, 15.04], [-1.59, 2.25, 16.63], [-0.0, 3.37, 16.63], [-3.18, 0.0, 18.22], [-1.59, 1.12, 18.22], [-1.6, 2.24, 19.8], [-3.18, 3.38, 19.84], [-3.17, 0.0, 21.42], [-1.6, 1.13, 21.43], [-1.6, 2.21, 23.05], [-3.15, 3.4, 23.09], [-3.18, 0.07, 24.65], [-1.47, 1.1, 24.69], [-7.95, 2.47, 7.31], [-6.36, 3.36, 7.08], [-9.54, 0.02, 8.64], [-7.95, 1.12, 8.68], [-7.95, 2.26, 10.29], [-9.54, 3.38, 10.26], [0.0, 0.0, 11.86], [-7.95, 1.12, 11.86], [-7.95, 2.25, 13.45], [0.0, 3.37, 13.45], [-6.36, 0.0, 15.04], [-7.95, 1.12, 15.04], [-7.95, 2.25, 16.63], [-6.36, 3.37, 16.63], [0.0, 0.0, 18.22], [-7.95, 1.12, 18.22], [-7.96, 2.25, 19.77], [-0.01, 3.37, 19.8], [-0.02, 0.01, 21.35], [-7.95, 1.11, 21.37], [-7.97, 2.25, 22.93], [-0.03, 3.32, 22.88], [-0.02, 4.29, 24.52], [-8.06, 1.11, 24.52], [-8.37, 1.01, 39.0], [-5.84, 2.09, 38.29], [-1.34, 4.4, 38.29], [-8.38, 3.26, 38.91], [-3.59, 1.0, 38.08], [-6.61, 4.38, 37.7], [-0.59, 2.12, 37.7], [-3.6, 3.25, 37.27], [-7.57, 2.12, 36.69], [-9.17, 4.38, 36.69], [-2.26, 1.04, 35.96], [-4.94, 0.96, 35.96], [-1.6, 3.29, 35.98], [-5.59, 3.21, 35.98], [-9.3, 2.07, 35.06], [-7.43, 4.43, 35.06], [-3.6, 3.25, 34.64], [-0.74, 4.34, 34.06], [-6.45, 2.16, 34.06], [-3.6, 1.0, 34.0], [-8.37, 3.25, 33.27], [-1.71, 2.1, 33.18], [-5.48, 4.4, 33.18], [-8.37, 1.0, 32.62], [-2.73, 4.32, 32.15], [-4.47, 2.18, 32.15], [-6.99, 3.23, 31.31], [-0.2, 3.27, 31.31], [-6.34, 1.0, 31.31], [-0.86, 1.01, 31.31], [-4.47, 4.3, 30.46], [-2.76, 2.17, 30.45], [-8.35, 1.0, 30.04], [-5.48, 2.11, 29.46], [-1.8, 4.41, 29.45], [-8.31, 3.24, 29.44], [-3.7, 0.96, 28.57], [-6.41, 4.38, 28.62], [-0.72, 2.15, 28.75], [-3.67, 3.21, 27.83], [-7.52, 2.1, 27.63], [-9.26, 4.45, 27.7], [-2.11, 1.08, 26.77], [-4.94, 1.05, 26.5], [-1.56, 3.32, 26.9], [-5.73, 3.23, 26.63], [-9.29, 2.09, 25.93], [-7.69, 0.01, 26.21]], "relaxed_positions_A": [[-4.77, 2.47, 7.31], [-3.18, 3.36, 7.08], [-6.36, 0.02, 8.64], [-4.77, 1.12, 8.68], [-4.77, 2.26, 10.29], [-6.36, 3.38, 10.26], [-6.36, 0.0, 11.86], [-4.77, 1.12, 11.86], [-4.77, 2.25, 13.45], [-6.36, 3.37, 13.45], [-3.18, 0.0, 15.04], [-4.77, 1.12, 15.04], [-4.77, 2.25, 16.63], [-3.18, 3.37, 16.63], [-6.36, 0.0, 18.22], [-4.77, 1.12, 18.22], [-4.76, 2.25, 19.8], [-6.35, 3.36, 19.78], [-6.35, 0.02, 21.33], [-4.75, 1.13, 21.41], [-4.74, 2.3, 22.99], [-6.36, 3.36, 22.9], [-6.33, 0.13, 24.3], [-4.78, 1.18, 24.53], [-1.59, 2.47, 7.31], [-9.54, 3.36, 7.08], [-3.18, 0.02, 8.64], [-1.59, 1.12, 8.68], [-1.59, 2.26, 10.29], [-3.18, 3.38, 10.26], [-3.18, 0.0, 11.86], [-1.59, 1.12, 11.86], [-1.59, 2.25, 13.45], [-3.18, 3.37, 13.45], [0.0, 0.0, 15.04], [-1.59, 1.12, 15.04], [-1.59, 2.25, 16.63], [0.0, 3.37, 16.63], [-3.18, 0.0, 18.22], [-1.59, 1.12, 18.22], [-1.59, 2.24, 19.82], [-3.18, 3.38, 19.82], [-3.16, -0.0, 21.43], [-1.6, 1.12, 21.42], [-1.58, 2.2, 23.07], [-3.15, 3.39, 23.07], [-3.18, 0.06, 24.64], [-1.45, 1.09, 24.7], [-7.95, 2.47, 7.31], [-6.36, 3.36, 7.08], [-9.54, 0.02, 8.64], [-7.95, 1.12, 8.68], [-7.95, 2.26, 10.29], [-9.54, 3.38, 10.26], [0.0, 0.0, 11.86], [-7.95, 1.12, 11.86], [-7.95, 2.25, 13.45], [0.0, 3.37, 13.45], [-6.36, 0.0, 15.04], [-7.95, 1.12, 15.04], [-7.95, 2.25, 16.63], [-6.36, 3.37, 16.63], [0.0, 0.0, 18.22], [-7.95, 1.12, 18.22], [-7.95, 2.25, 19.79], [-0.0, 3.37, 19.78], [-0.01, 0.0, 21.37], [-7.94, 1.11, 21.37], [-7.96, 2.24, 22.97], [-0.02, 3.31, 22.87], [0.0, 4.25, 24.56], [-8.06, 1.11, 24.54], [-8.42, 0.98, 39.12], [-5.89, 2.07, 38.41], [-1.4, 4.38, 38.42], [-8.43, 3.24, 39.03], [-3.64, 0.98, 38.2], [-6.66, 4.36, 37.82], [-0.64, 2.1, 37.82], [-3.65, 3.23, 37.39], [-7.62, 2.1, 36.82], [-9.22, 4.36, 36.81], [-2.31, 1.02, 36.08], [-4.99, 0.94, 36.08], [-1.65, 3.26, 36.1], [-5.64, 3.19, 36.1], [-9.35, 2.05, 35.18], [-7.48, 4.41, 35.18], [-3.65, 3.23, 34.77], [-0.79, 4.32, 34.19], [-6.5, 2.14, 34.18], [-3.65, 0.98, 34.12], [-8.42, 3.23, 33.4], [-1.77, 2.08, 33.31], [-5.53, 4.38, 33.3], [-8.42, 0.98, 32.75], [-2.78, 4.3, 32.28], [-4.52, 2.16, 32.28], [-7.04, 3.21, 31.43], [-0.25, 3.25, 31.43], [-6.39, 0.97, 31.43], [-0.91, 0.99, 31.43], [-4.5, 4.31, 30.57], [-2.81, 2.15, 30.57], [-8.4, 0.97, 30.15], [-5.5, 2.08, 29.55], [-1.82, 4.38, 29.56], [-8.42, 3.22, 29.53], [-3.68, 0.98, 28.66], [-6.47, 4.34, 28.74], [-0.81, 2.11, 28.74], [-3.66, 3.24, 27.91], [-7.58, 2.07, 27.74], [-9.3, 4.43, 27.76], [-2.18, 1.01, 26.77], [-4.94, 0.96, 26.54], [-1.58, 3.26, 26.89], [-5.74, 3.15, 26.84], [-9.31, 2.04, 26.01], [-7.67, -0.04, 26.26]], "largest_force_eV_per_A": 0.046}, "run_times": ["structure search with the learned potential PET-MAD and D3 (120 atoms): 279 s on 16 vCPUs (Intel Xeon).", "r²SCAN+rVV10 potentials and edges of a bulk crystal in our DFT code (2 atoms): 6 s on 16 vCPUs (AMD EPYC).", "HSE06 band edges of a bulk crystal in our DFT code (2 atoms): 4 s on 16 vCPUs (AMD EPYC).", "r²SCAN+rVV10 relaxation of a slab in our DFT code, 7 runs (48 to 120 atoms): 51 to 394 s each on 16 vCPUs (AMD EPYC, Intel Xeon).", "r²SCAN+rVV10 single point of a slab in our DFT code, 7 runs (48 to 120 atoms): 48 to 349 s each on 16 vCPUs (AMD EPYC, Intel Xeon)."]}